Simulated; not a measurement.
{"formula": "RaPtCl5", "space_group": "C2/c", "property": "band gap", "method": {"name": "HSE06, without phonons or spin–orbit coupling", "program": "dft", "known_error": "We have no test on such magnets, and in our tests on 44 magnetic insulators of 3d metals HSE06 missed the measured gap by 0.7 eV on average."}, "notes": ["Whether the gap is direct is judged in the zone of the magnetic cell, which is twice as large as the crystal's primitive cell and folds its bands.", "HSE06 with spin–orbit coupling isn't set up here for magnets.", "Spin–orbit coupling, which is left out, may change this gap.", "The remaining notes are on the crystal's structure and ground state.", "Nearly all the compounds of Ra from which the hull is built are copies of like elements' compounds, so a missing competing phase is likelier than usual.", "r²SCAN+rVV10 can choose the wrong magnetic order, or give one to a crystal that really has none."], "caution": "The crystal's structure or ground state is in some doubt; see the notes after the results.", "structure": {"cell": {"a": 11.416, "b": 6.651, "c": 10.468, "beta": 115.52}, "sites": [["Ra", "4e", 0, 0.4973, 0.25], ["Pt", "4a", 0, 0, 0], ["Cl", "4e", 0, 0.9886, 0.25], ["Cl", "8f", 0.1334, 0.2802, 0.5578], ["Cl", "8f", 0.1748, 0.2164, 0.1002]], "relaxed_in": "r²SCAN+rVV10", "starting_structure": "a guess, made by putting other elements into another crystal's structure, with its cell estimated from like compounds, by learned potentials and a fit to DFT's volumes"}, "values": {"band_gap_eV": 0.76, "gap_type": "indirect", "least_direct_gap_eV": 0.82, "band_gap_with_spin_orbit_eV": null, "sizes_of_the_largest_moments_within_atomic_spheres_μB": {"Pt": 0.22}}, "ground_state": {"method": "r²SCAN+rVV10", "program": "dft", "energy_above_hull_meV_per_atom": 3, "band_gap_eV": 0.37, "magnetic_order": "antiferromagnetic"}, "notes_on_the_results": {"notes": ["The remaining notes are on the crystal's structure and ground state.", "The crystal's strongest bonds, judged by their lengths, formed layers before its relaxation, and now form a three-dimensional network."]}, "run_times": {"this_property": ["HSE06 single point with band energies (28 atoms, 9 k-points, bands at 3 k-points, spin-polarised): 1.8 min on 32 vCPUs (Intel Xeon).", "PBEsol+U single point (28 atoms, 9 k-points, spin-polarised): 48 s on 4 vCPUs (Intel Xeon).", "HSE06 single point (28 atoms, 9 k-points, spin-polarised): 2.9 min on 32 vCPUs (Intel Xeon).", "Together these used 2.5 vCPU-hours."]}}